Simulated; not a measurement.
{"material": "MoRh", "structure_type": "space group Pmma", "space_group": "Pmma (51)", "method": "Plane-wave PAW DFT, on a perfect, fully ordered crystal. r²SCAN, PBEsol and RPBE each relaxed it at 0 K within its space group, and searched its primitive cell for a lower electronic or magnetic state. Each keeps its own lattice. The main method is r²SCAN, whose lattice and moments any further method takes, with no such search. Spin–orbit coupling is left out unless it's named. The values are thermal means at 295 K over the interpolated bands' Fermi surface, of both spins. ρλ is the resistivity times the mean free path if every state has the same path, and at equal specularity and reflection a lower one usually means that walls and grain boundaries cost less. Its mean is that of the mean conductivity. The ballistic conductance is per area of the named plane. Sheets are counted in the double-zone scheme where the space group sticks bands together. A separate HSE06 run did search for a lower state, and the doubts give its result. These values have no lab check of their own.", "conventional_cell_by_method": {"r²SCAN": {"a_A": 4.4046, "b_A": 2.7348, "c_A": 4.809}, "PBEsol": {"a_A": 4.3838, "b_A": 2.7219, "c_A": 4.7772}, "RPBE": {"a_A": 4.4507, "b_A": 2.7666, "c_A": 4.8601}}, "primitive_cell_in_r²SCAN": {"vectors_A": [[4.4046, 0.0, 0.0], [0.0, 2.7348, 0.0], [0.0, 0.0, 4.809]], "fractional_sites": [["Mo", 0.25, 0.0, 0.1709], ["Mo", 0.75, 0.0, 0.8291], ["Rh", 0.25, 0.5, 0.6738], ["Rh", 0.75, 0.5, 0.3262]]}, "doubts": ["Some of these results are doubtful; see the notes after them."], "by_method": {"r²SCAN": {"rho_lambda_1e-16_ohm_m2": {"along a": 6.66, "along b": 5.27, "along c": 7.49, "mean": 6.33}, "ballistic_conductance_1e15_S_m2": {"(001)": 0.963, "(100)": 1.08, "(010)": 1.28, "(110)": 1.3, "(101)": 1.1, "(011)": 1.24, "(111)": 1.26, "mean over all planes": 1.18}, "area_of_both_spins_per_A2": 48.3, "mean_speed_1e5_m_s": 6.38, "states_per_eV_and_atom": 0.73}, "PBEsol": {"rho_lambda_1e-16_ohm_m2": {"along a": 6.48, "along b": 5.29, "along c": 7.57, "mean": 6.31}, "ballistic_conductance_1e15_S_m2": {"(001)": 0.958, "(100)": 1.1, "(010)": 1.27, "(110)": 1.3, "(101)": 1.11, "(011)": 1.23, "(111)": 1.26, "mean over all planes": 1.19}, "area_of_both_spins_per_A2": 48.4, "mean_speed_1e5_m_s": 6.26, "states_per_eV_and_atom": 0.734}, "RPBE": {"rho_lambda_1e-16_ohm_m2": {"along a": 6.77, "along b": 5.42, "along c": 7.81, "mean": 6.52}, "ballistic_conductance_1e15_S_m2": {"(001)": 0.927, "(100)": 1.06, "(010)": 1.24, "(110)": 1.26, "(101)": 1.07, "(011)": 1.2, "(111)": 1.22, "mean over all planes": 1.15}, "area_of_both_spins_per_A2": 46.9, "mean_speed_1e5_m_s": 5.89, "states_per_eV_and_atom": 0.794}, "r²SCAN with spin–orbit coupling": {"rho_lambda_1e-16_ohm_m2": {"along a": 7.05, "along b": 5.28, "along c": 7.52, "mean": 6.46}, "ballistic_conductance_1e15_S_m2": {"(001)": 0.958, "(100)": 1.03, "(010)": 1.27, "(110)": 1.28, "(101)": 1.07, "(011)": 1.23, "(111)": 1.24, "mean over all planes": 1.16}, "area_of_both_spins_per_A2": 47.3, "mean_speed_1e5_m_s": 6.26, "states_per_eV_and_atom": 0.733}, "LAK": {"rho_lambda_1e-16_ohm_m2": {"along a": 6.8, "along b": 5.2, "along c": 7.17, "mean": 6.27}, "ballistic_conductance_1e15_S_m2": {"(001)": 0.994, "(100)": 1.07, "(010)": 1.29, "(110)": 1.3, "(101)": 1.11, "(011)": 1.26, "(111)": 1.27, "mean over all planes": 1.2}, "area_of_both_spins_per_A2": 48.8, "mean_speed_1e5_m_s": 6.38, "states_per_eV_and_atom": 0.738}, "TASK": {"rho_lambda_1e-16_ohm_m2": {"along a": 6.67, "along b": 5.17, "along c": 7.3, "mean": 6.24}, "ballistic_conductance_1e15_S_m2": {"(001)": 0.987, "(100)": 1.08, "(010)": 1.3, "(110)": 1.32, "(101)": 1.11, "(011)": 1.26, "(111)": 1.28, "mean over all planes": 1.2}, "area_of_both_spins_per_A2": 49.0, "mean_speed_1e5_m_s": 6.7, "states_per_eV_and_atom": 0.706}, "HSE06": {"rho_lambda_1e-16_ohm_m2": {"along a": 6.89, "along b": 5.22, "along c": 7.5, "mean": 6.38}, "ballistic_conductance_1e15_S_m2": {"(001)": 0.957, "(100)": 1.06, "(010)": 1.28, "(110)": 1.29, "(101)": 1.08, "(011)": 1.25, "(111)": 1.26, "mean over all planes": 1.18}, "area_of_both_spins_per_A2": 47.9, "mean_speed_1e5_m_s": 7.48, "states_per_eV_and_atom": 0.613}}, "mean_rho_lambda": {"range_across_methods_as_percent_of_their_mean": 4.4, "over_copper's_in_the_same_functional": {"r²SCAN": 0.964, "PBEsol": 0.968, "RPBE": 0.942, "r²SCAN with spin–orbit coupling": 0.981, "LAK": 0.951, "TASK": 0.95, "HSE06": 0.969}}, "sheets_in_r²SCAN_at_0_K_with_at_least_1_percent_of_the_area": [{"copies": 1, "form": "open", "percent_of_the_area": 41.0, "mean_speed_1e5_m_s": 5.98}, {"copies": 1, "form": "open", "percent_of_the_area": 15.0, "mean_speed_1e5_m_s": 5.85}, {"copies": 2, "form": "closed, around holes", "percent_of_the_area": 22.0, "mean_speed_1e5_m_s": 7.34}, {"copies": 2, "form": "closed, around holes", "percent_of_the_area": 15.0, "mean_speed_1e5_m_s": 6.59}, {"copies": 2, "form": "closed, around holes", "percent_of_the_area": 5.4, "mean_speed_1e5_m_s": 6.23}, {"copies": 2, "form": "closed, around holes", "percent_of_the_area": 1.5, "mean_speed_1e5_m_s": 5.49}], "percent_of_the_projected_states_within_0.1_eV_of_the_Fermi_level_in_r²SCAN": {"Mo s": 4, "Mo p": 2, "Mo d": 56, "Rh s": 3, "Rh p": 3, "Rh d": 31}, "notes_on_the_results": {"doubts": ["In r²SCAN and r²SCAN with spin–orbit coupling the program warned that its phonons hadn't converged with their meshes.", "Its lattice has imaginary harmonic phonons at 295 K in r²SCAN and r²SCAN with spin–orbit coupling, of up to 0.8i meV. Whether the real crystal keeps this structure wasn't calculated.", "In HSE06 the program warned of a possible lower state, with a gap or unpaired spins, though true metals can get that warning too. A search of the primitive cell found none."]}, "run_times": ["r²SCAN relaxation of the crystal, with a search for lower electronic states, in the DFT code (4 atoms): 49 s on 32 vCPUs (AMD EPYC).", "PBEsol relaxation of the crystal, with a search for lower electronic states, in the DFT code (4 atoms): 76 s on 32 vCPUs (Intel Xeon).", "RPBE relaxation of the crystal, with a search for lower electronic states, in the DFT code (4 atoms): 36 s on 32 vCPUs (AMD EPYC).", "r²SCAN Fermi surface, in the DFT code (4 atoms): 18 s on 16 vCPUs (AMD EPYC).", "PBEsol Fermi surface, in the DFT code (4 atoms): 12 s on 16 vCPUs (Intel Xeon).", "RPBE Fermi surface, in the DFT code (4 atoms): 11 s on 16 vCPUs (AMD EPYC).", "r²SCAN with spin–orbit coupling Fermi surface, in the DFT code (4 atoms): 64 s on 16 vCPUs (Intel Xeon).", "LAK Fermi surface, in the DFT code (4 atoms): 35 s on 16 vCPUs (Intel Xeon).", "TASK Fermi surface, in the DFT code (4 atoms): 20 s on 16 vCPUs (Intel Xeon).", "HSE06 Fermi surface, in the DFT code (4 atoms): 50 s on 16 vCPUs (Intel Xeon).", "HSE06 Fermi surface after a search for lower electronic states, in the DFT code (4 atoms): 181 s on 16 vCPUs (Intel Xeon)."]}